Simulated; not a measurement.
{"material": "Cmcm ZrSi(111) on P3₁21 Se(10-10)", "family": "metals on semiconductors and insulators", "design": {"substrate": "Se", "film": "ZrSi", "fit": 1}, "method": "One abrupt interface between two stoichiometric slabs in vacuum, at 0 K, with the film strained to the substrate. Indices are on the axes of each space group's standard setting. Each crystal was relaxed beforehand in r²SCAN+rVV10 in VASP. The learned potential PET-MAD ranked its faces and endings, and with D3 chose the arrangement, and but for magnetic metals and some other magnets set the film's thinning and inner displacements and each slab's far face, which DFT holds as they are. r²SCAN+rVV10 in our DFT code (PAW, 480 eV, dipole correction) relaxed up to 6 Å on each side of the interface, and the same atoms of each slab alone, for up to three pairs of endings. The values are those of the pair with the highest work of separation less the cost of its two cuts, which is the potential's less what the bare slabs gain in DFT. Band edges are those of the unstrained bulk crystals in HSE06, plus any spin–orbit shift from r²SCAN in VASP, lined up by the atoms' potentials in each slab's middle, and followed to the interface along any field there.", "check_against_measurements": {"summary": "The barriers were compared with published measurements on 249 pairs, whatever face was measured and with a pair's two barriers related by its measured gap, and were 0.45 eV off for electrons and 0.53 for holes (root mean square), with the largest misses on wide gaps. Their differences between two substrates under one metal beat predicting none, though for electrons only narrowly without the gaps of over 5 eV, but those between two metals on one substrate didn't: they were 0.44 eV off against 0.38, though 70% of those measured at 0.2 eV or more had the right sign. The works were compared with those of 62 pairs, mostly from liquid drops on ceramics or glass and then raised by 28% (the median by which the solid metals' calculated surface energies exceed their liquids' measured surface tensions), and were 0.76 J/m² too high on average, most of all on nitrides, SiC and diamond, and their differences were worse than predicting none (1.04 against 0.54 J/m²). The dipole is unchecked. Where two metals' barriers were calculated to differ by 0.65 eV or more, the measured difference was typically a third of that, so a ranking of metals is the calculation's, and may not hold in real contacts. The 25 electron barriers that were calculated at 0.6 eV or less, with 1.5 eV or more for holes, were 0.5 eV too low on average. About a fifth of the library was added after this comparison: most of its magnets, ordered alloys and semimetals, every crystal of over 24 atoms, and those with Pr, Nd or a noble gas. Eleven electron barriers with those metals, seven of them Cr's, were then 0.77 eV off, or 0.43 without Cr on BN, which was 2.2 eV too low. Three more were stopped unfinished.", "properties": {"electron barrier": {"bar": "missed, with an error in a change of substrate of 0.63 eV, against a bar of 0.40 and 1.31 for predicting no change", "least_change_taken_as_resolved": "0.65 eV"}, "hole barrier": {"bar": "missed, with an error in a change of substrate of 0.80 eV, against a bar of 0.40 and 1.71 for predicting no change", "least_change_taken_as_resolved": "0.8 eV"}}, "failed": {"a barrier's change between two metals on one substrate": "an error of 0.44 eV, against a bar of 0.40 and 0.38 for predicting no change", "work of separation": "an error in a change of 1.04 J/m², against a bar of 0.45 and 0.54 for predicting no change"}}, "known_limit": "Against measurements of liquid metals on crystals with a gap, this method's works of separation did worse than predicting no change. They are those of ideal, clean faces, and can be many times the measured ones, above all on diamond, SiC and nitrides.", "warnings": ["Nothing tests how far the two crystals would react in time, or whether this interface could be grown. Other faces, endings or oxygen contents can give very different values."], "caution": "Some of these results are doubtful; see the notes after them.", "substrate": {"formula": "Se", "space_group": "P3_121", "lattice_lengths_A": [4.312, 4.312, 5.031], "face": "(10-10)", "cells_in_the_ending": 1, "outer_planes_before_relaxing": "Se, Se at 0.9 Å, Se at 1.7 Å", "hse06_gap_eV": 1.57, "r2scan_rvv10_gap_without_spin_orbit_coupling_eV": 1.09, "spin_orbit_coupling_included": true, "bare_ionisation_energy_eV": 5.42, "bare_electron_affinity_eV": 3.85}, "film": {"formula": "ZrSi", "space_group": "Cmcm", "lattice_lengths_A": [3.763, 9.933, 3.751], "face": "(111)", "cells_in_the_ending": 1, "outer_planes_before_relaxing": "ZrSi, ZrSi at 0.8 Å, ZrSi at 2.7 Å", "on_the_relaxed_bare_face": "each element's outermost atom lies at a depth of 0.0 Å for Si and 0.3 Å for Zr", "note": "The lattice lengths are the unstrained crystal's, and the bare levels the strained film's.", "bare_work_function_eV": 4.22}, "fit": "3 cells of ZrSi(111) on 4 of Se(10-10), with [3-1-2] along [1-210], in 86.8 Å² and 132 atoms; the film is strained by +3.2% and +2.6% in the plane and −0.9% along its normal", "values": {"electron_barrier_eV": 1.35, "hole_barrier_eV": 0.22, "work_of_separation_J_per_m2": 1.8, "shortest_distance_across_A": 2.27, "interface_dipole_eV": -0.97}, "standard_errors": {"electron_barrier_eV": 0.2, "hole_barrier_eV": 0.2, "interface_dipole_eV": 0.2}, "definitions": {"electron_barrier_eV": "The substrate's conduction edge less the Fermi level.", "hole_barrier_eV": "The Fermi level less the substrate's valence edge.", "work_of_separation_J_per_m2": "The energy to part the interface into two relaxed slabs, with the film still strained.", "shortest_distance_across_A": "The shortest distance between an atom of the substrate and one of the film.", "interface_dipole_eV": "How far joining raises the film's levels against the substrate's, from where a common vacuum level puts them.", "standard_errors": "Rough allowances for tied endings, a field in a slab, charge in r²SCAN's bands or a semimetal's gap on the k-mesh. They aren't statistical, and leave out the method's own error."}, "search": ["the learned potential PET-MAD, with D3's dispersion, relaxed 32 placings, and has a work of separation of 1.97 J/m² for this one", "Se ends, before relaxing and in one cell of its face, in Se, Se at 0.9 Å, Se at 1.7 Å", "ZrSi ends, before relaxing and in one cell of its face, in ZrSi, ZrSi at 0.8 Å, ZrSi at 2.7 Å"], "other_endings": [], "bonding": "shortest distance across 2.27 Å (Si–Se, the film's atom first); contacts within 1.17 times their covalent radii and 0.7 Å of both atoms' shortest: Si–Se 4.6 per nm² at 2.27–2.59 Å, Zr–Se 15.0 per nm² at 2.61–3.31 Å", "structure": {"cell_A": [[-8.624, 0.0, 0.0], [-4.312, -10.062, 0.0], [0.0, 0.0, 48.0]], "symbols": "Se Se Se Se Se Se Se Se Se Se Se Se Se Se Se Se Se Se Se Se Se Se Se Se Se Se Se Se Se Se Se Se Se Se Se Se Se Se Se Se Se Se Se Se Se Se Se Se Se Se Se Se Se Se Se Se Se Se Se Se Se Se Se Se Se Se Se Se Se Se Se Se Si Zr Zr Si Si Zr Zr Si Si Zr Zr Si Si Zr Zr Si Si Zr Zr Si Si Zr Zr Si Si Zr Zr Si Si Zr Zr Si Si Zr Zr Si Si Zr Zr Si Si Zr Zr Si Si Zr Zr Si Si Zr Zr Si Si Zr Zr Si Si Zr Zr Si", "substrate_atoms": 72, "positions_from_the_learned_potential_A": [[-6.02, -5.14, 6.99], [-7.44, -3.43, 7.77], [-6.0, -1.77, 8.69], [-8.17, -5.04, 10.87], [-5.29, -3.35, 11.72], [-8.13, -1.68, 12.57], [-5.98, -5.03, 14.6], [-7.45, -3.35, 15.45], [-5.98, -1.68, 16.3], [-8.13, -5.03, 18.34], [-5.29, -3.35, 19.19], [-8.13, -1.68, 20.04], [-5.98, -5.03, 22.07], [-7.42, -3.37, 23.04], [-6.0, -1.66, 23.8], [-7.86, -5.22, 26.5], [-5.3, -3.43, 28.37], [-7.91, -0.44, 28.42], [-10.33, -5.14, 6.99], [-3.13, -3.43, 7.77], [-1.69, -1.77, 8.69], [-3.86, -5.04, 10.87], [-9.61, -3.35, 11.72], [-3.82, -1.68, 12.57], [-10.29, -5.03, 14.6], [-3.14, -3.35, 15.45], [-1.66, -1.68, 16.3], [-3.82, -5.03, 18.34], [-9.61, -3.35, 19.19], [-3.82, -1.68, 20.04], [-10.29, -5.03, 22.07], [-3.21, -3.37, 22.8], [-1.9, -1.7, 23.84], [-2.57, -3.64, 26.23], [-9.12, -3.38, 27.21], [-2.72, -1.44, 28.29], [-1.71, -0.11, 6.99], [-7.44, -8.46, 7.77], [-6.0, -6.8, 8.69], [-3.86, -0.01, 10.87], [-5.29, -8.39, 11.72], [-8.13, -6.71, 12.57], [-1.66, 0.0, 14.6], [-7.45, -8.39, 15.45], [-5.98, -6.71, 16.3], [-3.82, 0.0, 18.34], [-5.29, -8.39, 19.19], [-8.13, -6.71, 20.04], [-1.66, 0.0, 22.07], [-7.38, -8.33, 22.83], [-5.93, -6.69, 23.75], [-8.16, -9.14, 25.76], [-6.01, -8.43, 26.43], [-7.39, -6.48, 28.57], [-6.02, -0.11, 6.99], [-11.75, -8.46, 7.77], [-10.32, -6.8, 8.69], [-8.17, -0.01, 10.87], [-9.61, -8.39, 11.72], [-3.82, -6.71, 12.57], [-5.98, 0.0, 14.6], [-11.76, -8.39, 15.45], [-10.29, -6.71, 16.3], [-8.13, 0.0, 18.34], [-9.61, -8.39, 19.19], [-3.82, -6.71, 20.04], [-5.98, 0.0, 22.07], [-11.73, -8.38, 22.94], [-10.37, -6.66, 23.81], [-0.18, -0.06, 26.13], [-9.7, -9.19, 27.52], [-3.84, -6.93, 28.28], [-9.08, -1.98, 41.01], [-6.52, -9.94, 40.64], [-3.07, -3.24, 40.2], [-4.82, -1.02, 40.3], [-3.12, -0.96, 38.39], [-9.16, -2.1, 38.23], [-5.74, -2.13, 37.73], [-3.19, -3.29, 37.54], [-10.05, -9.89, 35.87], [-3.17, -0.97, 35.69], [-4.06, -4.37, 35.18], [-5.81, -2.16, 35.0], [-4.05, -2.07, 33.31], [-10.12, -9.92, 33.15], [-6.7, -9.99, 32.66], [-4.15, -4.4, 32.46], [-6.66, -0.94, 30.77], [-4.14, -2.13, 30.54], [-9.36, -2.12, 29.99], [-6.73, -9.92, 29.98], [-9.08, -8.69, 41.01], [-10.84, -6.59, 40.64], [-11.7, -9.95, 40.2], [-4.82, -7.73, 40.3], [-11.74, -7.66, 38.39], [-9.16, -8.81, 38.23], [-5.74, -8.84, 37.73], [-11.81, -10.0, 37.54], [-5.74, -6.54, 35.87], [-11.8, -7.68, 35.69], [-8.37, -1.02, 35.18], [-5.81, -8.87, 35.0], [-4.06, -8.79, 33.28], [-5.81, -6.57, 33.18], [-11.05, -6.6, 32.67], [-8.45, -1.07, 32.43], [-6.68, -7.69, 30.84], [-4.12, -8.8, 30.49], [-9.21, -8.75, 30.04], [-10.95, -6.62, 29.96], [-4.77, -5.33, 41.01], [-6.52, -3.23, 40.64], [-7.38, -6.59, 40.2], [-9.14, -4.37, 40.3], [-7.43, -4.31, 38.39], [-4.85, -5.45, 38.23], [-10.05, -5.48, 37.73], [-7.5, -6.65, 37.54], [-1.43, -3.18, 35.87], [-7.49, -4.33, 35.69], [-8.37, -7.72, 35.18], [-10.12, -5.51, 35.0], [-8.36, -5.42, 33.36], [-1.5, -3.23, 33.14], [-6.69, -3.26, 32.68], [-8.47, -7.75, 32.49], [-2.42, -4.32, 30.72], [-8.5, -5.43, 30.71], [-5.12, -5.48, 30.1], [-6.9, -3.26, 29.97]], "relaxed_positions_A": [[-6.02, -5.14, 6.99], [-7.44, -3.43, 7.77], [-6.0, -1.77, 8.69], [-8.17, -5.04, 10.87], [-5.29, -3.35, 11.72], [-8.13, -1.68, 12.57], [-5.98, -5.03, 14.6], [-7.45, -3.35, 15.45], [-5.98, -1.68, 16.3], [-8.13, -5.03, 18.34], [-5.29, -3.35, 19.19], [-8.13, -1.68, 20.04], [-5.98, -5.03, 22.07], [-7.43, -3.36, 23.0], [-5.99, -1.66, 23.8], [-7.88, -5.38, 26.45], [-5.34, -3.45, 28.4], [-7.94, -0.44, 28.49], [-10.33, -5.14, 6.99], [-3.13, -3.43, 7.77], [-1.69, -1.77, 8.69], [-3.86, -5.04, 10.87], [-9.61, -3.35, 11.72], [-3.82, -1.68, 12.57], [-10.29, -5.03, 14.6], [-3.14, -3.35, 15.45], [-1.66, -1.68, 16.3], [-3.82, -5.03, 18.34], [-9.61, -3.35, 19.19], [-3.82, -1.68, 20.04], [-10.29, -5.03, 22.07], [-3.22, -3.38, 22.81], [-1.88, -1.68, 23.79], [-2.53, -3.65, 26.43], [-8.94, -3.44, 27.1], [-2.67, -1.54, 28.32], [-1.71, -0.11, 6.99], [-7.44, -8.46, 7.77], [-6.0, -6.8, 8.69], [-3.86, -0.01, 10.87], [-5.29, -8.39, 11.72], [-8.13, -6.71, 12.57], [-1.66, 0.0, 14.6], [-7.45, -8.39, 15.45], [-5.98, -6.71, 16.3], [-3.82, 0.0, 18.34], [-5.29, -8.39, 19.19], [-8.13, -6.71, 20.04], [-1.66, 0.0, 22.07], [-7.43, -8.35, 22.83], [-5.96, -6.71, 23.73], [-8.14, -9.36, 25.83], [-6.02, -8.44, 26.37], [-7.45, -6.59, 28.67], [-6.02, -0.11, 6.99], [-11.75, -8.46, 7.77], [-10.32, -6.8, 8.69], [-8.17, -0.01, 10.87], [-9.61, -8.39, 11.72], [-3.82, -6.71, 12.57], [-5.98, 0.0, 14.6], [-11.76, -8.39, 15.45], [-10.29, -6.71, 16.3], [-8.13, 0.0, 18.34], [-9.61, -8.39, 19.19], [-3.82, -6.71, 20.04], [-5.98, 0.0, 22.07], [-11.75, -8.39, 22.93], [-10.37, -6.67, 23.81], [-0.13, -0.02, 26.17], [-9.69, -9.41, 27.58], [-3.86, -6.98, 28.35], [-9.15, -1.96, 41.06], [-6.59, -9.92, 40.7], [-3.14, -3.22, 40.26], [-4.89, -0.99, 40.35], [-3.19, -0.93, 38.45], [-9.23, -2.08, 38.28], [-5.81, -2.11, 37.79], [-3.26, -3.27, 37.6], [-10.12, -9.87, 35.93], [-3.24, -0.95, 35.75], [-4.13, -4.35, 35.23], [-5.87, -2.14, 35.06], [-4.11, -2.06, 33.36], [-10.15, -9.91, 33.2], [-6.75, -9.97, 32.71], [-4.2, -4.39, 32.5], [-6.68, -0.97, 30.84], [-4.14, -2.15, 30.56], [-9.37, -2.12, 30.11], [-6.73, -9.93, 30.01], [-9.15, -8.66, 41.06], [-10.9, -6.56, 40.7], [-11.76, -9.92, 40.26], [-4.89, -7.7, 40.35], [-11.81, -7.64, 38.45], [-9.23, -8.78, 38.28], [-5.81, -8.81, 37.79], [-11.88, -9.98, 37.6], [-5.81, -6.51, 35.93], [-11.86, -7.66, 35.75], [-8.44, -0.99, 35.23], [-5.87, -8.84, 35.06], [-4.11, -8.77, 33.34], [-5.86, -6.55, 33.21], [-11.08, -6.6, 32.71], [-8.49, -1.06, 32.5], [-6.68, -7.7, 30.88], [-4.14, -8.81, 30.54], [-9.19, -8.71, 30.05], [-10.96, -6.58, 29.99], [-4.84, -5.31, 41.06], [-6.59, -3.21, 40.7], [-7.45, -6.57, 40.26], [-9.2, -4.35, 40.35], [-7.5, -4.29, 38.45], [-4.91, -5.43, 38.28], [-10.12, -5.46, 37.79], [-7.57, -6.62, 37.6], [-1.49, -3.16, 35.93], [-7.55, -4.3, 35.75], [-8.44, -7.7, 35.23], [-10.18, -5.49, 35.06], [-8.41, -5.41, 33.43], [-1.55, -3.21, 33.18], [-6.75, -3.26, 32.73], [-8.49, -7.74, 32.54], [-2.41, -4.31, 30.76], [-8.53, -5.42, 30.78], [-5.12, -5.5, 30.16], [-6.93, -3.29, 30.02]], "largest_force_eV_per_A": 0.077}, "notes_on_the_results": {"warnings": ["The Fermi level has reached r²SCAN's own valence band, whose carriers hold it back, so the barriers are less sure. The edges are read just behind the relaxed atoms.", "The joined cell has rearranged, moving an atom of Se in Se by 2.0 Å, and another search could end elsewhere.", "The crystals have begun to react or mix, and the values include that. These atoms have lost at least half of their shortest bonds to their own crystal, and are bonded to the other: 4 Se of Se (from Se to Si)."]}, "run_times": ["structure search with the learned potential PET-MAD and D3 (132 atoms): 216 s on 16 vCPUs (Intel Xeon).", "r²SCAN+rVV10 potentials and edges of a bulk crystal in our DFT code (3 atoms): 14 s on 16 vCPUs (Intel Xeon).", "HSE06 band edges of a bulk crystal in our DFT code (3 atoms): 12 s on 16 vCPUs (AMD EPYC).", "r²SCAN+rVV10 relaxation of a slab in our DFT code, 3 runs (60 to 132 atoms): 54 to 413 s each on 16 vCPUs (AMD EPYC, Intel Xeon).", "r²SCAN+rVV10 single point of a slab in our DFT code, 3 runs (60 to 132 atoms): 23 to 390 s each on 16 vCPUs (AMD EPYC)."]}